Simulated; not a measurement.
{"reaction": "MoOCl4 + SiH(OSiH3)3 → MoH(OSi(OSiH3)3)Cl4", "site": "SiH(OSiH3)3 stands for a hydride. The surface is silica.", "what": "Addition across Mo=O. It breaks Si–H, and makes Mo–H and Si–O.", "about": "In area-selective deposition, unwanted growth often starts at a few sites or flaws of the surface that should stay bare. This is one first reaction at such a site, of a precursor, a fragment of one, an inhibitor, a co-reactant or a by-product. The second reactant is a small molecule that stands for one site of a surface, and its other groups only cap the bonds that would go on into the solid. It's free in the gas, so it lacks the solid's stiffness, crowding and neighbouring sites, and a cap that bends round and binds can set a value or a trend. Each molecule is taken as a monomer, though some dimerise, as many of Al's do. The entropies and rates are those of two free molecules, so they don't give a chance of sticking to a surface. The reaction was listed by rule, so the same pair may react faster in another way, and its molecules may never have been made. A complex may be held by a cap, and needn't be the lowest. Formulas show which atoms were joined at the start, and no multiple bonds.", "method": {"program": "PySCF 2.15.1, in Gaussian basis sets with density fitting. Elements beyond Kr have scalar-relativistic core potentials, and lighter ones no relativity.", "search": "The learned potential OrbMol-v2 searched each molecule's shapes, conformers and spins. It sought the path from random guesses with the bonds half made, and by drawing the free molecules together, and followed each saddle down on both sides. Isomers of one complex are taken to interconvert freely.", "structures": "The lowest few forms of each molecule and the lowest path's saddles were relaxed in ωB97X-D3(BJ), in def2-TZVP with def2-SVP on C and H. So were that path's intermediates, and the reactants' complex and the deepest one where the potential binds them by over 34 kJ/mol, in one whole spin. That functional also gave the harmonic vibrations (by finite differences), the dipoles, the Mayer bond orders and the Hirshfeld charges, whose free atoms are spherical, spin-restricted Hartree–Fock ones. A structure that is marked as repeated is ωB97X-V's instead, as are its vibrations.", "energies": "Single points on those structures in def2-TZVPD, with no counterpoise correction. ωB97M-V is the main method, and each molecule has the spin that is lowest in it. Open shells are unrestricted, and so is a singlet saddle, pair's complex or molecule with a partly filled d shell, where ωB97X-D3(BJ) finds that lower. Those states were tested for stability only in that functional, from which the others start. The d⁰ molecules of Cr, Ru and Os were tested too, unless a doubt says otherwise, but are taken as open shells only where all four functionals prefer that by 8 kJ/mol or more, since exact exchange favours it. Other singlet molecules are restricted and untested. r²SCAN has no exact exchange, and usually puts barriers too low. Spin–orbit coupling is left out, but for the levels of free O, OH and halogen atoms, which are from separate first-order PBE0 runs in our DFT code.", "thermal_terms": "Ideal gases at 1 bar, of rigid rotors with unscaled harmonic vibrations, each in one conformer. The entropy of modes under about 100 cm⁻¹ is damped by Grimme's formula. All the methods share these terms.", "rates": "Transition-state theory from the free reactants over each saddle, with Eckart's tunnelling. That is in series with their meeting, as hard spheres 5 Å across, and with the products' parting, by detailed balance with such a meeting (or for a single product, with its falling apart at kT/h). They're forward rates, in the limit of high pressure, with any complex in a steady state. An error of 10 kJ/mol changes one eightfold at 300 °C. The shared entropies' error can be tenfold too, and isn't in the spread."}, "known_errors": ["Against measurements on small molecules, ωB97M-V missed three of our five marks. Its reaction enthalpies are off by 7 kJ/mol on average (8%) in 27 cases with no transition metal, which passed, and by 20 (24%) in 14 with one, which missed. Its 16 rates of abstraction are off threefold on average, which passed. Its 12 other rates are off twentyfold, and their changes between like cases by 106%, which missed. The worst are its only two of transition metals: Ti(NMe2)4 with NH3 is ten million times too slow, for no known reason, and Fe(CO)4 with H2, which changes spin, 20,000 times too fast. Its 20 activation energies are off by 7 kJ/mol (42%), which missed. In that order CCSD(T), which lacks that Ti case, is off by 6%, 16%, elevenfold, eightfold and 21%. Four more cases have no calculated rate. Nearly all the rates are of silanes and germanes, and none is of Mo, W, Ru, Rh or Ir, nor of an exchange between centres, a silylation, an addition to an oxo or a transfer of O.", "In 47 random cases with a rate, most of them small, a separate search from other random starts gave one over ten times higher in 1 (2%), by 300,000 times, and over ten times lower in 2.", "DFT refines only the potential's lowest saddle for a stage, unless that fails. ", "No site's model was checked against a measurement on a surface. So a small difference between two sites may be chance."], "molecules": {"MoOCl4": {"spin": "singlet", "charges_e": ["Mo +0.82"], "dipole_D": 0.01, "symmetry_number": 4}, "SiH(OSiH3)3": {"spin": "singlet", "reacting_bonds": ["Si–H 1.47 Å, order 0.97"], "charges_e": ["Si +0.56"], "dipole_D": 0.9, "symmetry_number": 3}, "MoH(OSi(OSiH3)3)Cl4": {"repeated": "So it was repeated in ωB97X-V, which gave any structure and vibrations here. ", "spin": "singlet", "reacting_bonds": ["Mo–H 1.63 Å, order 0.87", "Si–O 1.68 Å, order 0.92"], "charges_e": ["Mo +0.74", "Si +0.63"], "dipole_D": 1.69, "symmetry_number": 1}}, "the_parted_bond_in_the_product": "Si–H 4.46 Å, order 0.00", "reaction_enthalpy_at_298_K_kJ_mol": {"ωB97M-V": -46.0, "PW6B95-D3(BJ)": -47.9, "PBE0-D3(BJ)": -44.3, "r²SCAN-D4": -33.0, "range": "14.9 kJ/mol, 35% of their mean size", "signs": "agree"}, "of_which_zero_point_kJ_mol": 2.6, "reaction_entropy_at_298_K_J_mol_K": -170.4, "ωB97M-V_reaction_free_energy_at_1_bar_kJ_mol": {"100 °C": 18.7, "200 °C": 37.1, "300 °C": 55.5, "400 °C": 73.9}, "paths": [{"whole_spin": "singlet", "tries": 200, "path": "The lowest found. A lower one may exist.", "stages": [{"saddle_between": "the reactants' complex and the product, by descents on the potential, whose saddle is like this one", "imaginary_mode_cm-1": "290i", "enthalpy_over_the_free_reactants_at_298_K_kJ_mol": {"ωB97M-V": 83.0, "PW6B95-D3(BJ)": 77.2, "PBE0-D3(BJ)": 81.1, "r²SCAN-D4": 86.4, "range": "9.2 kJ/mol, 11% of their mean size", "signs": "agree"}, "of_which_zero_point_kJ_mol": 4.6, "entropy_at_298_K_J_mol_K": -201.1, "parting": ["Si–H 1.77 Å, order 0.25"], "forming": ["Mo–H 1.68 Å, order 0.61", "Si–O 2.11 Å, order 0.40"], "other_bonds_between_the_two": ["Mo–Si 2.87 Å, order 0.26"], "charge_on_the_first_reactants_atoms_e": -0.12, "structure_Å": "Mo 0.00 0.00 0.00; Cl -0.67 -0.71 2.09; Cl -2.10 1.06 -0.52; Cl 1.66 -1.54 0.28; Cl -0.66 -1.17 -1.83; O 1.08 1.21 -0.50; Si -2.52 3.61 1.69; H -2.65 4.73 2.65; H -2.97 4.04 0.35; H -3.30 2.45 2.17; O -0.91 3.22 1.65; Si 0.24 2.79 0.62; H -0.51 1.24 1.02; O 0.08 3.59 -0.75; Si -0.46 3.52 -2.32; H 0.27 4.57 -3.05; H -0.17 2.19 -2.89; H -1.92 3.79 -2.34; O 1.63 2.91 1.40; Si 3.22 2.52 1.15; H 3.61 2.92 -0.23; H 3.40 1.07 1.34; H 4.01 3.28 2.15"}]}], "rates": {"°C": [100, 200, 300, 400], "log10_rate_constant_cm3_per_molecule_and_s": {"ωB97M-V": [-28.5, -25.9, -24.2, -22.9], "PW6B95-D3(BJ)": [-27.7, -25.3, -23.7, -22.5], "PBE0-D3(BJ)": [-28.3, -25.7, -24.0, -22.8], "r²SCAN-D4": [-29.0, -26.3, -24.5, -23.2], "range": [1.3, 1.0, 0.8, 0.7]}, "ωB97M-V_log10_chance_per_collision": [-18.9, -16.3, -14.6, -13.4], "ωB97M-V_limited_at_300_°C_by": "a saddle", "ωB97M-V_tunnelling_factor_at_the_highest_saddle": [1.1, 1.0, 1.0, 1.0]}, "doubts": ["Some of these results are doubtful; see the notes after them."], "notes_on_the_results": {"doubts": ["In ωB97X-D3(BJ) MoH(OSi(OSiH3)3)Cl4 has a singlet form at least 74 kJ/mol lower, in which a new Cl–H bond has formed and a ligand has left the Mo, so it may not last."]}, "run_times": ["search over shapes, conformers and spins, with the learned potential OrbMol-v2, 3 runs (6 to 23 atoms): 31 to 208 s each on 4 vCPUs (AMD EPYC).", "ωB97X-D3(BJ) relaxations and vibrations, and single points in four functionals, in PySCF, 2 runs (6 to 17 atoms): 326 to 1,118 s each on 8 vCPUs (AMD EPYC).", "ωB97X-D3(BJ) relaxations and vibrations, and single points in four functionals, in PySCF (23 atoms): 18,446 s on 32 vCPUs (AMD EPYC).", "search for a reaction's path, with the learned potential OrbMol-v2, 2 runs (23 atoms): 895 to 924 s each on 16 vCPUs (AMD EPYC).", "ωB97X-D3(BJ) saddle search and vibrations, and single points in four functionals, in PySCF (23 atoms): 2,734 s on 32 vCPUs (AMD EPYC).", "ωB97X-V relaxations and vibrations, and single points in four functionals, in PySCF (23 atoms): 9,527 s on 32 vCPUs (Intel Xeon)."]}